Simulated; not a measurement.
{"series": "Pairs of Ti on a site of Hf with a defect on a site of Si in zircon-type HfSiO4, at the charge 0", "what_changes": "the partner", "about": "These values are gathered from the members' own records, and the series may have further members that aren't given here. A pair of members is compared in the methods that have both. The methods disagree on it if two put it in opposite orders, each by more than any stated margin, and it's otherwise too close to tell if one is within that margin. Signs are counted likewise. A percentage is null where the mean size is within the margin. Agreement between methods doesn't show that they're right.", "quantities": [{"quantity": "the relaxation volume, in Å³", "methods_and_checks": ["Plane-wave PAW DFT, from supercells' stresses, with each method on its own lattice. Against measurements, and as a share of their mean size, HSE06 missed the volumes of 12 dopants in Si, Ge, GaAs and diamond by 20% on average, the pressure shifts of 16 levels in Si, Ge, GaAs and InP by 19%, and the traceless dipoles of 6 defects in Si and diamond by 26%, with every clear sign right. Most of those levels' shifts are largely the band's own. No other host was checked, and so no oxide or nitride."], "members": [{"member": "Al on a site of Si", "HSE06": -1.6, "DD-r²SCAN": -1.4, "HSEsol": -1.7}, {"member": "P on a site of Si", "HSE06": -3.6, "DD-r²SCAN": -3.6, "r²SCAN": -3.1}], "agreement": {"margin": 0.7, "all methods": {"on_each_member's_sign": {"agree": 2, "disagree": 0}, "on_each_pair's_order": {"agree": 1, "disagree": 0}}, "DD-r²SCAN against HSE06": {"on_each_member's_sign": {"agree": 2, "disagree": 0}, "on_each_pair's_order": {"agree": 1, "disagree": 0}, "mean_difference": 0.1, "mean_absolute_difference_as_percent_of_the_mean_size": 3.8, "mean_absolute_difference_in_changes_between_members_as_percent_of_their_mean_size": 10.0}}}]}